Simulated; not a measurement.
{"material": "I-4 ZnAl₂Se₄(100) on Pbcn CaNb₂O₆(100)", "family": "junctions of semiconductors and insulators", "design": {"substrate": "CaNb2O6", "film": "ZnAl2Se4", "fit": 1}, "method": "One abrupt interface between two stoichiometric slabs in vacuum, at 0 K, with the film strained to the substrate. Indices are on the axes of each space group's standard setting. Each crystal was relaxed beforehand in r²SCAN+rVV10 in VASP. The learned potential PET-MAD ranked its faces and endings, and with D3 chose the arrangement, and but for magnetic metals and some other magnets set the film's thinning and inner displacements and each slab's far face, which DFT holds as they are. r²SCAN+rVV10 in our DFT code (PAW, 480 eV, dipole correction) relaxed up to 6 Å on each side of the interface, and the same atoms of each slab alone, for up to three pairs of endings. The values are those of the pair with the highest work of separation less the cost of its two cuts, which is the potential's less what the bare slabs gain in DFT. Band edges are those of the unstrained bulk crystals in HSE06, plus any spin–orbit shift from r²SCAN in VASP, lined up by the atoms' potentials in each slab's middle, and followed to the interface along any field there.", "check_against_measurements": {"summary": "The valence offsets were compared with published measurements on 103 pairs, whatever face was measured, and the conduction offsets on 40, many of them derived from measured gaps. They were 0.91 and 0.93 eV off (root mean square). Half of the valence offsets were within 0.38 eV, but 19 missed by over 1 eV, and the worst by 3.9 eV. Sorted afterwards, those with a face that is said to be made neutral by a partly filled plane, or with a warning of a field, did no better than predicting no change, and those with a gap of over 6 eV were about 1.2 eV off. The work and the dipole are unchecked. About a fifth of the library was added after this comparison: most of its magnets, ordered alloys and semimetals, every crystal of over 24 atoms, and those with Pr, Nd or a noble gas.", "properties": {"valence offset": {"bar": "missed, with a mean error in a change of 0.92 eV, against a bar of 0.35 and 1.76 for predicting no change", "least_change_taken_as_resolved": "0.95 eV"}, "conduction offset": {"bar": "missed, with a mean error in a change of 0.70 eV, against a bar of 0.35 and 1.42 for predicting no change", "least_change_taken_as_resolved": "0.95 eV"}}}, "known_limit": "Our DFT code often warns that a k-mesh, which is shifted off Γ, lacks the crystal's symmetry. For 107 bulk crystals with that warning, the HSE06 gaps were within 0.1 eV of VASP's. Its effect on the slabs is untested.", "warnings": ["Only those faces of CaNb₂O₆ that have small cells were tried, so it may have one of lower energy.", "Nothing tests how far the two crystals would react in time, or whether this interface could be grown. Other faces, endings or oxygen contents can give very different values."], "caution": "Some of these results are doubtful; see the notes after them.", "substrate": {"formula": "CaNb2O6", "space_group": "Pbcn", "lattice_lengths_A": [14.981, 5.737, 5.206], "face": "(100)", "cells_in_the_ending": 1, "outer_planes_before_relaxing": "Ca, O₄ at 1.4 Å, Nb₂ at 2.5 Å (the cut goes through a plane of Ca₂, and leaves it partly filled, with Ca)", "on_the_relaxed_bare_face": "each element's outermost atom lies at a depth of 0.0 Å for Ca, 0.8 Å for O and 2.0 Å for Nb", "hse06_gap_eV": 5.28, "r2scan_rvv10_gap_without_spin_orbit_coupling_eV": 4.18, "spin_orbit_coupling_included": true, "bare_ionisation_energy_eV": 4.62, "bare_electron_affinity_eV": -0.66}, "film": {"formula": "ZnAl2Se4", "space_group": "I-4", "lattice_lengths_A": [5.543, 5.543, 10.852], "face": "(100)", "cells_in_the_ending": 1, "outer_planes_before_relaxing": "Se₂, ZnAl₂ at 1.5 Å, Se₄ at 2.8 Å (the cut goes through a plane of Se₄, and leaves it partly filled, with Se₂)", "on_the_relaxed_bare_face": "each element's outermost atom lies at a depth of 0.0 Å for Se, 1.3 Å for Al and 1.9 Å for Zn", "note": "The lattice lengths are the unstrained crystal's, and the bare levels the strained film's.", "hse06_gap_eV": 3.23, "r2scan_rvv10_gap_without_spin_orbit_coupling_eV": 2.89, "spin_orbit_coupling_included": true, "bare_ionisation_energy_eV": 7.29, "bare_electron_affinity_eV": 4.07}, "fit": "1 cell of ZnAl₂Se₄(100) on 2 of CaNb₂O₆(100), with [010] along [010], in 59.7 Å² and 157 atoms; the film is strained by +3.5% and −4.0% in the plane and +0.9% along its normal", "values": {"valence_offset_eV": -2.0, "conduction_offset_eV": -4.05, "work_of_separation_J_per_m2": 0.24, "shortest_distance_across_A": 3.16, "interface_dipole_eV": 0.68, "alignment": "staggered (type II), with the lower conduction edge in ZnAl₂Se₄ and the higher valence edge in CaNb₂O₆"}, "standard_errors": {}, "definitions": {"valence_offset_eV": "The film's valence edge less the substrate's.", "conduction_offset_eV": "The film's conduction edge less the substrate's.", "work_of_separation_J_per_m2": "The energy to part the interface into two relaxed slabs, with the film still strained.", "shortest_distance_across_A": "The shortest distance between an atom of the substrate and one of the film.", "interface_dipole_eV": "How far joining raises the film's levels against the substrate's, from where a common vacuum level puts them."}, "search": ["the learned potential PET-MAD, with D3's dispersion, relaxed 32 placings, and has a work of separation of 0.45 J/m² for this one", "CaNb₂O₆ ends, before relaxing and in one cell of its face, in Ca, O₄ at 1.4 Å, Nb₂ at 2.5 Å (the cut goes through a plane of Ca₂, and leaves it partly filled, with Ca)", "ZnAl₂Se₄ ends, before relaxing and in one cell of its face, in Se₂, ZnAl₂ at 1.5 Å, Se₄ at 2.8 Å (the cut goes through a plane of Se₄, and leaves it partly filled, with Se₂)"], "other_endings": [], "bonding": "shortest distance across 3.16 Å (Se–Ca, the film's atom first); contacts within 1.17 times their covalent radii and 0.7 Å of both atoms' shortest: Se–Ca 5.0 per nm² at 3.16–3.46 Å", "structure": {"cell_A": [[0.0, 5.737, 0.0], [-10.413, 0.0, 0.0], [0.0, 0.0, 57.6]], "symbols": "Ca O O O O Nb Nb O O O O Nb Nb O O O O Ca Ca O O O O Nb Nb O O O O Nb Nb O O O O Ca Ca O O O O Nb Nb O O O O Nb Nb O O O O Ca Ca O O O O Nb Nb O O O O Nb Nb O O O O Ca Ca O O O O Nb Nb O O O O Nb Nb O O O O Ca Ca O O O O Nb Nb O O O O Nb Nb O O O O Ca Se Se Zn Al Al Se Se Se Se Zn Al Al Se Se Se Se Zn Al Al Se Se Se Se Zn Al Al Se Se Se Se Zn Al Al Se Se Se Se Zn Al Al Se Se Se Se Zn Al Al Se Se", "substrate_atoms": 108, "positions_from_the_learned_potential_A": [[-1.23, 4.19, 6.96], [-2.04, 2.34, 7.75], [-4.62, 3.45, 7.88], [-0.14, 0.3, 7.95], [-2.66, 5.35, 8.05], [-1.56, 1.12, 8.94], [-4.16, 4.71, 9.05], [-3.27, 0.84, 10.13], [-0.65, 4.96, 10.18], [-0.65, 2.09, 10.36], [-3.25, 3.67, 10.41], [-4.17, 1.8, 11.55], [-1.56, 3.94, 11.55], [-2.66, 2.48, 12.54], [-0.06, 3.26, 12.54], [-4.72, 0.54, 12.69], [-2.11, 5.2, 12.69], [-1.3, 1.29, 14.02], [-3.9, 4.45, 14.02], [-0.49, 5.2, 15.35], [-3.09, 0.54, 15.35], [-2.54, 3.26, 15.5], [-5.15, 2.48, 15.5], [-1.04, 3.94, 16.5], [-3.64, 1.79, 16.5], [-4.56, 3.66, 17.66], [-1.96, 2.08, 17.66], [-1.96, 4.95, 17.88], [-4.56, 0.79, 17.88], [-3.64, 4.66, 19.04], [-1.04, 1.07, 19.04], [-5.15, 5.35, 20.03], [-2.54, 0.39, 20.03], [-3.09, 3.41, 20.18], [-0.49, 2.33, 20.18], [-3.9, 1.58, 21.51], [-1.3, 4.16, 21.51], [-2.11, 2.33, 22.84], [-4.72, 3.41, 22.84], [-0.06, 0.39, 22.99], [-2.66, 5.35, 22.99], [-1.56, 1.06, 23.99], [-4.17, 4.66, 24.0], [-3.26, 0.77, 25.17], [-0.64, 4.92, 25.11], [-0.66, 2.0, 25.4], [-3.24, 3.62, 25.32], [-4.15, 1.75, 26.61], [-1.55, 3.88, 26.48], [-2.71, 2.57, 27.58], [-0.02, 3.27, 27.45], [-4.62, 0.54, 27.81], [-2.03, 5.17, 27.59], [-3.78, 4.44, 28.67], [-6.43, 4.19, 6.96], [-7.25, 2.34, 7.75], [-9.83, 3.45, 7.88], [-5.35, 0.3, 7.95], [-7.86, 5.35, 8.05], [-6.76, 1.12, 8.94], [-9.36, 4.71, 9.05], [-8.48, 0.84, 10.13], [-5.86, 4.96, 10.18], [-5.86, 2.09, 10.36], [-8.46, 3.67, 10.41], [-9.38, 1.8, 11.55], [-6.77, 3.94, 11.55], [-7.87, 2.48, 12.54], [-5.27, 3.26, 12.54], [-9.92, 0.54, 12.69], [-7.32, 5.2, 12.69], [-6.51, 1.29, 14.02], [-9.11, 4.45, 14.02], [-5.7, 5.2, 15.35], [-8.3, 0.54, 15.35], [-7.75, 3.26, 15.5], [-10.35, 2.48, 15.5], [-6.25, 3.94, 16.5], [-8.85, 1.79, 16.5], [-9.77, 3.66, 17.66], [-7.16, 2.08, 17.66], [-7.16, 4.95, 17.88], [-9.77, 0.79, 17.88], [-8.85, 4.66, 19.04], [-6.25, 1.07, 19.04], [-10.35, 5.35, 20.03], [-7.75, 0.39, 20.03], [-8.3, 3.41, 20.18], [-5.7, 2.33, 20.18], [-9.11, 1.58, 21.51], [-6.51, 4.16, 21.51], [-7.32, 2.33, 22.84], [-9.92, 3.41, 22.84], [-5.27, 0.39, 22.99], [-7.87, 5.35, 22.99], [-6.77, 1.07, 24.0], [-9.36, 4.65, 24.0], [-8.46, 0.77, 25.18], [-5.85, 4.93, 25.13], [-5.87, 2.02, 25.41], [-8.44, 3.64, 25.34], [-9.36, 1.74, 26.62], [-6.75, 3.89, 26.53], [-7.93, 2.56, 27.58], [-5.2, 3.29, 27.48], [-9.82, 0.52, 27.81], [-7.23, 5.15, 27.69], [-9.05, 4.4, 28.66], [-0.92, 1.91, 50.64], [-3.69, 4.69, 50.54], [-0.19, 0.77, 48.78], [-4.47, 0.02, 48.69], [-2.26, 3.25, 49.33], [-6.34, 4.7, 47.7], [-8.75, 1.91, 47.64], [-3.54, 1.9, 47.68], [-1.13, 4.62, 47.63], [-4.97, 3.25, 46.22], [-10.12, 3.29, 46.24], [-7.55, 0.42, 46.22], [-1.11, 1.85, 44.9], [-3.57, 4.76, 44.84], [-8.76, 4.64, 44.81], [-6.31, 1.85, 44.76], [-10.16, 0.4, 43.44], [-4.93, 0.41, 43.43], [-2.34, 3.28, 43.42], [-6.32, 4.72, 42.1], [-8.77, 1.89, 42.04], [-3.55, 1.77, 42.02], [-1.11, 4.72, 41.96], [-4.95, 3.27, 40.65], [-10.14, 3.28, 40.64], [-7.54, 0.41, 40.63], [-1.12, 1.85, 39.31], [-3.57, 4.76, 39.24], [-8.76, 4.64, 39.22], [-6.31, 1.85, 39.17], [-10.16, 0.4, 37.85], [-4.93, 0.41, 37.84], [-2.34, 3.28, 37.83], [-6.35, 4.72, 36.51], [-8.74, 1.88, 36.45], [-3.57, 1.78, 36.4], [-1.11, 4.72, 36.35], [-5.0, 3.28, 35.11], [-10.1, 3.27, 35.09], [-7.55, 0.4, 35.03], [-1.13, 1.92, 33.73], [-3.59, 4.62, 33.57], [-8.75, 4.62, 33.6], [-6.36, 1.87, 33.53], [-0.21, 0.05, 32.59], [-4.49, 0.79, 32.59], [-2.23, 3.24, 32.03], [-3.6, 1.8, 30.73], [-1.01, 4.68, 30.7]], "relaxed_positions_A": [[-1.23, 4.19, 6.96], [-2.04, 2.34, 7.75], [-4.62, 3.45, 7.88], [-0.14, 0.3, 7.95], [-2.66, 5.35, 8.05], [-1.56, 1.12, 8.94], [-4.16, 4.71, 9.05], [-3.27, 0.84, 10.13], [-0.65, 4.96, 10.18], [-0.65, 2.09, 10.36], [-3.25, 3.67, 10.41], [-4.17, 1.8, 11.55], [-1.56, 3.94, 11.55], [-2.66, 2.48, 12.54], [-0.06, 3.26, 12.54], [-4.72, 0.54, 12.69], [-2.11, 5.2, 12.69], [-1.3, 1.29, 14.02], [-3.9, 4.45, 14.02], [-0.49, 5.2, 15.35], [-3.09, 0.54, 15.35], [-2.54, 3.26, 15.5], [-5.15, 2.48, 15.5], [-1.04, 3.94, 16.5], [-3.64, 1.79, 16.5], [-4.56, 3.66, 17.66], [-1.96, 2.08, 17.66], [-1.96, 4.95, 17.88], [-4.56, 0.79, 17.88], [-3.64, 4.66, 19.04], [-1.04, 1.07, 19.04], [-5.15, 5.35, 20.03], [-2.54, 0.39, 20.03], [-3.09, 3.41, 20.18], [-0.49, 2.33, 20.18], [-3.9, 1.58, 21.51], [-1.3, 4.16, 21.51], [-2.11, 2.33, 22.84], [-4.72, 3.41, 22.84], [-0.06, 0.39, 22.99], [-2.66, 5.35, 22.99], [-1.57, 1.06, 23.98], [-4.17, 4.66, 23.99], [-3.26, 0.78, 25.18], [-0.64, 4.92, 25.12], [-0.66, 2.02, 25.4], [-3.25, 3.63, 25.35], [-4.17, 1.76, 26.6], [-1.55, 3.88, 26.47], [-2.74, 2.58, 27.6], [-0.06, 3.24, 27.5], [-4.67, 0.56, 27.82], [-2.03, 5.18, 27.58], [-3.81, 4.45, 28.57], [-6.43, 4.19, 6.96], [-7.25, 2.34, 7.75], [-9.83, 3.45, 7.88], [-5.35, 0.3, 7.95], [-7.86, 5.35, 8.05], [-6.76, 1.12, 8.94], [-9.36, 4.71, 9.05], [-8.48, 0.84, 10.13], [-5.86, 4.96, 10.18], [-5.86, 2.09, 10.36], [-8.46, 3.67, 10.41], [-9.38, 1.8, 11.55], [-6.77, 3.94, 11.55], [-7.87, 2.48, 12.54], [-5.27, 3.26, 12.54], [-9.92, 0.54, 12.69], [-7.32, 5.2, 12.69], [-6.51, 1.29, 14.02], [-9.11, 4.45, 14.02], [-5.7, 5.2, 15.35], [-8.3, 0.54, 15.35], [-7.75, 3.26, 15.5], [-10.35, 2.48, 15.5], [-6.25, 3.94, 16.5], [-8.85, 1.79, 16.5], [-9.77, 3.66, 17.66], [-7.16, 2.08, 17.66], [-7.16, 4.95, 17.88], [-9.77, 0.79, 17.88], [-8.85, 4.66, 19.04], [-6.25, 1.07, 19.04], [-10.35, 5.35, 20.03], [-7.75, 0.39, 20.03], [-8.3, 3.41, 20.18], [-5.7, 2.33, 20.18], [-9.11, 1.58, 21.51], [-6.51, 4.16, 21.51], [-7.32, 2.33, 22.84], [-9.92, 3.41, 22.84], [-5.27, 0.39, 22.99], [-7.87, 5.35, 22.99], [-6.78, 1.07, 23.99], [-9.37, 4.66, 23.99], [-8.46, 0.78, 25.18], [-5.84, 4.93, 25.14], [-5.86, 2.04, 25.4], [-8.45, 3.65, 25.35], [-9.38, 1.74, 26.61], [-6.76, 3.89, 26.5], [-7.95, 2.56, 27.59], [-5.25, 3.27, 27.5], [-9.86, 0.51, 27.8], [-7.22, 5.15, 27.66], [-9.03, 4.39, 28.59], [-0.92, 1.91, 50.58], [-3.7, 4.7, 50.48], [-0.2, 0.77, 48.72], [-4.48, 0.03, 48.63], [-2.27, 3.25, 49.27], [-6.35, 4.71, 47.64], [-8.75, 1.91, 47.58], [-3.55, 1.9, 47.62], [-1.14, 4.62, 47.57], [-4.97, 3.26, 46.16], [-10.13, 3.3, 46.18], [-7.56, 0.42, 46.16], [-1.11, 1.85, 44.84], [-3.57, 4.76, 44.78], [-8.76, 4.64, 44.75], [-6.32, 1.85, 44.7], [-10.16, 0.41, 43.38], [-4.93, 0.41, 43.37], [-2.34, 3.28, 43.36], [-6.33, 4.72, 42.04], [-8.78, 1.89, 41.98], [-3.55, 1.78, 41.96], [-1.11, 4.72, 41.9], [-4.95, 3.27, 40.59], [-10.14, 3.28, 40.58], [-7.55, 0.41, 40.57], [-1.12, 1.85, 39.25], [-3.57, 4.76, 39.18], [-8.76, 4.64, 39.16], [-6.32, 1.85, 39.11], [-10.16, 0.41, 37.79], [-4.93, 0.41, 37.78], [-2.34, 3.28, 37.77], [-6.35, 4.72, 36.47], [-8.74, 1.88, 36.41], [-3.57, 1.79, 36.36], [-1.1, 4.71, 36.3], [-5.0, 3.31, 35.01], [-10.1, 3.26, 35.0], [-7.55, 0.4, 34.98], [-1.15, 1.92, 33.67], [-3.6, 4.62, 33.49], [-8.76, 4.64, 33.56], [-6.35, 1.86, 33.5], [-0.26, 0.03, 32.5], [-4.46, 0.81, 32.5], [-2.24, 3.22, 31.91], [-3.62, 1.78, 30.61], [-1.03, 4.69, 30.6]], "largest_force_eV_per_A": 0.025}, "notes_on_the_results": {"warnings": ["CaNb₂O₆'s bare levels, and so the dipole, are those of its partly filled plane, and may be far from a real surface's. So may the line-up, where the crystals hardly bond.", "ZnAl₂Se₄'s bare levels, and so the dipole, are those of its partly filled plane, and may be far from a real surface's. So may the line-up, where the crystals hardly bond."]}, "run_times": ["structure search with the learned potential PET-MAD and D3 (157 atoms): 372 s on 16 vCPUs (AMD EPYC).", "r²SCAN+rVV10 potentials and edges of a bulk crystal in our DFT code, 2 runs (7 to 36 atoms): 7 to 12 s each on 16 vCPUs (AMD EPYC).", "HSE06 band edges of a bulk crystal in our DFT code (36 atoms): 21 s on 60 vCPUs (AMD EPYC).", "HSE06 band edges of a bulk crystal in our DFT code (7 atoms): 12 s on 16 vCPUs (AMD EPYC).", "r²SCAN+rVV10 relaxation of a slab in our DFT code, 3 runs (49 to 157 atoms): 45 to 726 s each on 16 vCPUs (Intel Xeon).", "r²SCAN+rVV10 single point of a slab in our DFT code, 3 runs (49 to 157 atoms): 32 to 362 s each on 16 vCPUs (Intel Xeon)."]}